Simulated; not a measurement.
{"property": "wetting of a surface by a metal: the energies of its first pseudomorphic layers", "metal": "Pt", "substrate": "Zn(0001)", "series": ["Whole layers on Zn(0001), by the metal", "Whole layers of Pt, by the substrate"], "slab": "The slab was cut from the bulk crystal, and its lowest 2 atoms are held. Its cell has 8 atoms.", "method": "Plane-wave PAW DFT, with a dipole correction, a 18×18 k-mesh and 0.15 eV of Gaussian smearing, from which the energies are extrapolated to none. r²SCAN+rVV10 (cutoff 570 eV) chose the structures. PBEsol (420 eV), rev-vdW-DF2 (420 eV) and RPBE (420 eV) relaxed those again wherever they give a value, with no wider search. Each of these has its own lattice constant, with r²SCAN+rVV10's c/a. In the DFT code each final energy had a search for lower electronic states with collinear spins, which doesn't try every magnetic order. There is no spin–orbit, zero-point or thermal term, and no vibrations were calculated. The free atom is in each method's lowest state, which needn't be the real atom's.", "search": "Each layer has one atom in the face's smallest cell. It was relaxed from each deep hollow of the best stack so far. Each method then relaxed the best again from a shifted start with no symmetry, while the other places may be saddles. The buried layer began as the first, with its atom and the substrate's top one swapped. The face's smallest cell allows nothing with a longer period, such as a slightly denser or looser layer, a dislocation, a ripple, or an alloy or antiferromagnetic order within a layer, any of which could lie lower. The clean face is unreconstructed too, which favours wetting where the real one reconstructs.", "definitions": "A layer's energy is the best stack's with it less the best without it, for each atom, over the unstrained bulk metal. If the first is negative, a whole layer is lower than large islands on this bare surface, so the metal wets it in equilibrium. If it's positive, this pseudomorphic layer alone doesn't wet.", "known_errors": "This method missed our own mark against measurements. In r²SCAN+rVV10 the first layer's sign gave the observed growth in 29 of 35 pairs, and wrongly said 'wets' in 1 and 'does not wet' in 5, while guessing that metals alone are wetted gets 29. Most of the latter misses are cobalt's. Real growth needn't be in equilibrium, and no nitride or carbide was among those pairs. On twelve of their own faces, metals' layers, which should be zero, were within 0.04 eV of it (about 1% of their cohesive energies). The smallest cell can hold a layer that isn't stable. Growing a stack layer by layer can miss a lower one. ", "doubts": ["Some of these results are doubtful; see the notes after them."], "layers'_energies_over_the_bulk_metal_eV": {"layer 1": {"r²SCAN+rVV10": 0.07, "PBEsol": 0.04, "rev-vdW-DF2": 0.05, "RPBE": -0.09}, "layer 2": {"r²SCAN+rVV10": 0.32, "PBEsol": 0.31, "rev-vdW-DF2": 0.29, "RPBE": 0.23}, "layer 3": {"r²SCAN+rVV10": 0.1, "PBEsol": 0.19, "rev-vdW-DF2": 0.12, "RPBE": 0.1}}, "agreement_on_the_sign": {"layer 1": "the methods disagree", "layer 2": "all 4 methods agree", "layer 3": "all 4 methods agree"}, "first_layer's_change_of_the_surface_energy_J_per_m2": {"r²SCAN+rVV10": 0.19, "PBEsol": 0.1, "rev-vdW-DF2": 0.13, "RPBE": -0.24}, "first_layer's_binding_against_free_atoms_eV": {"r²SCAN+rVV10": 6.04, "PBEsol": 6.38, "rev-vdW-DF2": 5.85, "RPBE": 4.92}, "first_layer_buried_under_the_substrate's_top_layer_over_lying_on_it_eV": {"r²SCAN+rVV10": -0.41, "PBEsol": -0.38, "rev-vdW-DF2": -0.41, "RPBE": -0.34}, "free_atom's_unpaired_electrons": {"r²SCAN+rVV10": 2.0, "PBEsol": 2.0, "rev-vdW-DF2": 2.0, "RPBE": 2.0}, "bulk_metal_cohesive_energy_eV": {"r²SCAN+rVV10": 6.11, "PBEsol": 6.41, "rev-vdW-DF2": 5.9, "RPBE": 4.83}, "in_r²SCAN+rVV10": {"surface_cell_ang": [[2.594, 0.0], [1.297, 2.247]], "bulk_metal": "fcc, with a = 3.926 Å", "principal_strains_of_the_layers_percent": {"against its own fcc (111)": [-6.5, -6.5]}, "clean_slab": {"work_function_eV": 4.31}, "with 1 layer": {"neighbours_beneath_from_the_first_layer_up": ["3 Zn at 2.67 Å"], "top_layer's_other_places_over_this_one_eV": {"3 Zn at 2.67 Å, and straight above Zn at a depth of 4.54 Å": 0.02}, "bader_charges_from_the_first_layer_up_e": [-0.27], "Hirshfeld_moments_from_the_first_layer_up_muB": [0.0], "top_layer's_d_band_centre_within_-10_to_8_eV_of_the_Fermi_level_eV": -3.07, "work_function_eV": 5.43, "atoms_ang": ["Zn 0.000 0.000 2.000", "Zn 2.594 1.498 4.440", "Zn 0.000 0.000 6.832", "Zn 2.594 1.499 9.257", "Zn 0.000 0.001 11.730", "Zn 2.594 1.499 14.213", "Zn 0.000 0.000 16.652", "Zn 2.594 1.498 18.971", "Pt 5.189 2.995 21.183"]}, "with 2 layers": {"neighbours_beneath_from_the_first_layer_up": ["3 Zn at 2.65 Å", "1 Pt at 2.93 Å and 2 Pt at 2.94 Å, and straight above Zn at a depth of 7.03 Å"], "top_layer's_other_places_over_this_one_eV": {"3 Pt at 2.94 Å, and straight above Zn at a depth of 4.72 Å": 0.03}, "bader_charges_from_the_first_layer_up_e": [-0.19, -0.06], "Hirshfeld_moments_from_the_first_layer_up_muB": [0.0, 0.0], "top_layer's_d_band_centre_within_-10_to_8_eV_of_the_Fermi_level_eV": -2.53, "work_function_eV": 6.14, "atoms_ang": ["Zn 0.000 0.000 2.000", "Zn 2.594 1.498 4.440", "Zn 0.000 -0.003 6.826", "Zn 2.594 1.492 9.248", "Zn 0.000 -0.009 11.729", "Zn 2.594 1.486 14.203", "Zn 0.000 -0.016 16.608", "Zn 2.594 1.479 18.920", "Pt 5.189 2.975 21.110", "Pt 7.783 4.473 23.634"]}, "with 3 layers": {"neighbours_beneath_from_the_first_layer_up": ["1 Zn at 2.71 Å and 2 Zn at 2.72 Å", "1 Pt at 2.64 Å, and straight above Pt at a depth of 2.64 Å", "1 Pt at 2.64 Å, and straight above Pt at a depth of 2.64 Å"], "top_layer's_other_places_over_this_one_eV": {"2 Pt at 2.80 Å, and straight above Pt at a depth of 5.00 Å": 0.12}, "bader_charges_from_the_first_layer_up_e": [-0.19, 0.05, -0.05], "Hirshfeld_moments_from_the_first_layer_up_muB": [0.0, 0.0, 0.0], "top_layer's_d_band_centre_within_-10_to_8_eV_of_the_Fermi_level_eV": -2.71, "work_function_eV": 5.34, "atoms_ang": ["Zn 0.000 0.000 2.000", "Zn 2.594 1.498 4.440", "Zn 0.000 -0.002 6.835", "Zn 2.594 1.495 9.269", "Zn 0.000 -0.005 11.753", "Zn 2.594 1.491 14.232", "Zn 0.000 -0.008 16.663", "Zn 2.594 1.488 19.042", "Pt 5.189 2.985 21.307", "Pt 9.080 5.228 23.946", "Pt 9.080 5.225 26.584"]}, "with the buried layer": {"top_atoms_ang": ["Zn 2.594 1.497 14.261", "Zn 0.000 0.000 16.656", "Pt 2.594 1.498 18.949", "Zn 3.892 2.247 21.287"]}}, "notes_on_the_results": {"doubts": ["The program questioned the state or energy of the free atom in PBEsol (fractionally_occupied_shell) and the free atom in rev-vdW-DF2 (fractionally_occupied_shell)."]}, "run_times": ["r²SCAN+rVV10 relaxation of a bulk metal in the DFT code, 2 runs (1 to 2 atoms): 10 s each on 8 vCPUs (AMD EPYC).", "r²SCAN+rVV10 relaxation of a clean slab (8 atoms): 36 s on 16 vCPUs (AMD EPYC).", "r²SCAN+rVV10 relaxation of whole layers, with the search for lower states, in the DFT code, 8 runs (9 to 11 atoms): 138 to 501 s each on 8 vCPUs (AMD EPYC).", "r²SCAN+rVV10 relaxation of whole layers from a shifted start, with no symmetry, in the DFT code, 4 runs (9 to 11 atoms): 93 to 290 s each on 8 vCPUs (AMD EPYC).", "PBEsol relaxation of a bulk metal in the DFT code, 2 runs (1 to 2 atoms): 7 to 8 s each on 8 vCPUs (AMD EPYC).", "PBEsol relaxation of a clean slab (8 atoms): 5 s on 16 vCPUs (AMD EPYC).", "PBEsol relaxation of whole layers, with the search for lower states, in the DFT code, 4 runs (9 to 11 atoms): 53 to 94 s each on 8 vCPUs (AMD EPYC).", "PBEsol relaxation of whole layers from a shifted start, with no symmetry, in the DFT code, 4 runs (9 to 11 atoms): 32 to 121 s each on 8 vCPUs (AMD EPYC).", "rev-vdW-DF2 relaxation of a bulk metal in the DFT code, 2 runs (1 to 2 atoms): 9 to 12 s each on 8 vCPUs (AMD EPYC).", "rev-vdW-DF2 relaxation of a clean slab (8 atoms): 7 s on 16 vCPUs (AMD EPYC).", "rev-vdW-DF2 relaxation of whole layers, with the search for lower states, in the DFT code, 4 runs (9 to 11 atoms): 79 to 116 s each on 8 vCPUs (AMD EPYC, Intel Xeon).", "rev-vdW-DF2 relaxation of whole layers from a shifted start, with no symmetry, in the DFT code, 4 runs (9 to 11 atoms): 45 to 121 s each on 8 vCPUs (AMD EPYC).", "RPBE relaxation of a bulk metal in the DFT code, 2 runs (1 to 2 atoms): 8 s each on 8 vCPUs (AMD EPYC).", "RPBE relaxation of a clean slab (8 atoms): 8 s on 16 vCPUs (AMD EPYC).", "RPBE relaxation of whole layers, with the search for lower states, in the DFT code, 4 runs (9 to 11 atoms): 64 to 199 s each on 8 vCPUs (AMD EPYC, Intel Xeon).", "RPBE relaxation of whole layers from a shifted start, with no symmetry, in the DFT code, 4 runs (9 to 11 atoms): 48 to 168 s each on 8 vCPUs (AMD EPYC).", "r²SCAN+rVV10 single point of a clean slab, with the search for lower states, in the DFT code (8 atoms): 52 s on 16 vCPUs (AMD EPYC).", "r²SCAN+rVV10 states of a free atom in the DFT code (1 atoms): 323 s on 8 vCPUs (AMD EPYC).", "PBEsol single point of a clean slab, with the search for lower states, in the DFT code (8 atoms): 35 s on 16 vCPUs (AMD EPYC).", "PBEsol states of a free atom in the DFT code (1 atoms): 16 s on 8 vCPUs (AMD EPYC).", "rev-vdW-DF2 single point of a clean slab, with the search for lower states, in the DFT code (8 atoms): 24 s on 16 vCPUs (AMD EPYC).", "rev-vdW-DF2 states of a free atom in the DFT code (1 atoms): 41 s on 8 vCPUs (AMD EPYC).", "RPBE single point of a clean slab, with the search for lower states, in the DFT code (8 atoms): 24 s on 16 vCPUs (AMD EPYC).", "RPBE states of a free atom in the DFT code (1 atoms): 24 s on 8 vCPUs (AMD EPYC)."]}